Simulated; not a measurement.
{"series": "The size of Os on a site of Al in crystals with a gap, at the charge +1", "what_changes": "the host", "about": "These values are gathered from the members' own records, and the series may have further members that aren't given here. A pair of members is compared in the methods that have both. The methods disagree on it if two put it in opposite orders, each by more than any stated margin, and it's otherwise too close to tell if one is within that margin. Signs are counted likewise. A percentage is null where the mean size is within the margin. Agreement between methods doesn't show that they're right.", "quantities": [{"quantity": "the relaxation volume with the Fermi level tied to the conduction band's edge, in Å³", "methods_and_checks": ["Plane-wave PAW DFT, from supercells' stresses, with each method on its own lattice. Against measurements, and as a share of their mean size, HSE06 missed the volumes of 12 dopants in Si, Ge, GaAs and diamond by 20% on average, the pressure shifts of 16 levels in Si, Ge, GaAs and InP by 19%, and the traceless dipoles of 6 defects in Si and diamond by 26%, with every clear sign right. Most of those levels' shifts are largely the band's own. No other host was checked, and so no oxide or nitride."], "members": [{"member": "wurtzite AlN", "HSE06": 10.5, "DD-r²SCAN": 10.7, "r²SCAN": 10.8}, {"member": "α-Al2O3", "HSE06": 15.4, "DD-r²SCAN": 15.3, "r²SCAN": 15.5}], "agreement": {"margin": 0.7, "all methods": {"on_each_member's_sign": {"agree": 2, "disagree": 0}, "on_each_pair's_order": {"agree": 1, "disagree": 0}}, "DD-r²SCAN against HSE06": {"on_each_member's_sign": {"agree": 2, "disagree": 0}, "on_each_pair's_order": {"agree": 1, "disagree": 0}, "mean_difference": 0.05, "mean_absolute_difference_as_percent_of_the_mean_size": 1.2, "mean_absolute_difference_in_changes_between_members_as_percent_of_their_mean_size": 6.1}, "r²SCAN against HSE06": {"on_each_member's_sign": {"agree": 2, "disagree": 0}, "on_each_pair's_order": {"agree": 1, "disagree": 0}, "mean_difference": 0.2, "mean_absolute_difference_as_percent_of_the_mean_size": 1.5, "mean_absolute_difference_in_changes_between_members_as_percent_of_their_mean_size": 4.1}}}]}